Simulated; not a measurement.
{"film": "amorphous In–Ga–Zn oxide (In:Ga:Zn = 5:1:3)", "defect": "an oxygen vacancy", "series": "Oxygen vacancies in amorphous In–Ga–Zn oxide (In:Ga:Zn = 5:1:3), from site to site", "method": "Plane-wave PAW DFT in our DFT code, at the one k-point (¼, ¼, ¼) and at the film's own fixed lattice. r²SCAN found the structures, with the middle of a smooth cutoff at 330 eV in the searches and then at 540 eV. HSE06, DD-PBE0 and HISS are single points at those structures, at 510 eV. DD-PBE0 has 1/ε∞ = 0.255 of exact exchange, by the film's calculated ε∞, and HISS is a double range-separated hybrid. An even number of electrons was relaxed without spin, and then tested for a lower magnetic state in r²SCAN, but in the hybrids only at saddles with a narrow gap. \"HSE06, relaxed\" is no single point, but has each structure converged again in HSE06. At each charge DFT relaxed starting structures about the site, and for a full shell that stayed there a learned potential proposed more. The lowest form at the site was taken, which needn't be the lowest in the cell. Where hops were searched, it then settled, step by step, into any lower minimum that it reaches with its electrons kept, either over less than 0.2 eV or, if that minimum is no hop away, by a way no higher than its lowest hop. Values are for the settled form unless they say otherwise. A vacancy lies at that O site of the perfect film which is left over when all O are matched to those by the least movement, so it can move while trapped electrons stay on some of the same metals. An ionised one often settles at another site, and its main level then includes that move. Annealing, which wasn't done, would let an ionised one find lower sites and the glass close up further about it, and so raise its levels. A hop moves an O or H by over 1.5 Å to another site, or changes what an H is bonded to. It keeps any trapped electrons at every minimum and saddle on its way, and in r²SCAN has a barrier back of at least 0.15 eV. Its barrier is r²SCAN's highest saddle over the start, with no zero-point energy or correction for images. Where it has several, those within 0.1 eV of that one were tested too, and some lower ones, as where its prefactor is large. Its rate adds the waiting time over any of them that lengthens the wait by a quarter or more in some method. An untested one may still be the slowest. A rate is along that one way, and counts no time in any minimum but the start. A hop's end may fall further. A single hop may be undone, so these aren't the activation energies of diffusion. Climbing-image nudged elastic bands (NEBs) ran towards the likeliest neighbouring minima. A saddle was sought at each hump, and any that converged was relaxed down both sides, until saddles, or NEBs with no hump, joined the two ends, or a few rounds had run. The lowest hops found are given, with each sort of end in turn. Rates are from harmonic transition-state theory with quantum modes and no thermal expansion, times Skodje and Truhlar's tunnelling factor for a parabolic barrier. A prefactor is one saddle's rate divided by exp(−barrier/kT), so it includes the zero-point energy, which the barrier leaves out. Every method's rate has r²SCAN's prefactor, in which any other mode within 15 cm⁻¹ of zero counts as 15. The modes are the whole cell's, at the lower cutoff. Structures and charges are r²SCAN's. In, Ga and Zn count as bonded to O within 2.65, 2.35 and 2.5 Å, and to H within 2.45, 2.2 and 2.25. A bond to O is broken or made if it passes that by 0.15 Å on both sides. Coordinates are in Å from the O, the vacant site, the H or the middle of two H.", "film's_making": "The film is modelled by 6 cubic, periodic and stoichiometric cells of 168 atoms, with no surface and no hydrogen of their own. A learned potential cooled each from a melt, at 10 K/ps from 1,900 to 700 K, at no pressure. 2 more of this film's cells were dropped for beginning to crystallise. r²SCAN relaxed the cells to zero pressure, though a cube keeps a shear stress of about 1 GPa, and aged them: it put a vacancy (neutral, and +2) or a proton at each O, or a hydride beside each metal atom, relaxed, undid that and relaxed again, and kept any form that was over 0.04 eV lower with no O–O or metal–metal bond. A wider search can still find lower ones. A sputtered or ALD film isn't made so, and its structure may differ.", "known_errors": "At 34 sites r²SCAN's search was repeated with twice the effort and another seed. Of their 50 lowest barriers, 37 stayed within 0.05 eV. The rest moved by a median of 24%, and three several-fold, mostly as the defect began in another form. At the full cutoff and with opposite finite differences, 12 hops' r²SCAN prefactors moved by 0.08 of a decade (root mean square; 20%), but the harmonic approximation itself wasn't tested. Converged again in cells eight times as large, in r²SCAN at the lower cutoff, 61 barriers moved by 0.10 eV (root mean square; 12% of their mean), and most where the defect rearranges the film widely. Nine more had saddles whose filled level lay over r²SCAN's conduction edge or within 0.3 eV of it, and at least four of those ionised. Even with their electrons kept at the defect, the nine fell by 25% on average (17% in HSE06 at those structures), and two by over 75%. At the same structures, 31 r²SCAN barriers differed in VASP by 0.05 eV (root mean square; 6%). Against the RPA at the same structures, 36 barriers of defects with H were on average 12% lower in r²SCAN, and 7 to 8% in HSE06 and DD-PBE0, while HISS's scattered by 12%. For 24 of bare vacancies, the root mean square difference was 5% in HSE06 and DD-PBE0, 10% in r²SCAN and 14% in HISS. ", "lab_check": "We found no measured barrier or rate that is known to be this defect's, so these values are unchecked. Models of films' anneals and transistors' drift that were built on like calculations have missed their tests against measurements.", "cell": {"atoms": "In40 Ga8 Zn24 O96", "side_Å": 12.97, "film's_density_g/cm³": 6.31}, "site": "cell 2, site 94 (In3), an O that was chosen at random, apart from its cell's others, but its defect then led to a lower form of the cell, in which it needn't be a typical one", "charges": [{"charge": "+2", "start": {"vacant_O_site_in_the_perfect_film": {"its_metals_(and_how_many_O_each_has)": "In at 2.06 Å (6 O), In at 2.17 Å (6 O), In at 2.32 Å (6 O)", "Bader_charge_e": -1.27, "electron's_potential_energy_over_the_mean_at_O_eV": 0.59}}, "search": "11 relaxations at neighbouring places, 26 NEBs and 30 saddles", "hops": [{"hop": "the vacancy moves", "saddles_on_the_way": 1, "film's_change": {"furthest_move": "O by 1.97 Å", "move_over_0.5_Å": "3 O", "bonds_broken": "1 In–O and 2 Zn–O", "bonds_made": "2 In–O"}, "saddle": {"its_unstable_mode_moves_most": "O", "moving_O's_metals": "In at 2.07 Å (5 O), In at 2.09 Å (5 O), In at 2.09 Å (5 O)", "atoms_within_3.5_Å_of_the_moving_O_xyz": "O 0.00 0.00 0.00; In 1.13 0.57 -1.65; In -1.30 -1.32 0.97; In 0.03 1.70 1.22; O -0.97 0.27 2.44; O 0.30 -1.23 -2.51; O 1.65 2.28 -0.20; O -0.23 -3.01 0.20; O -0.33 1.63 -2.72; Zn -2.03 1.12 -2.27; O -1.09 3.28 0.35; In 2.04 -2.77 0.54; Zn 0.36 -1.21 3.26", "imaginary_wavenumber_cm⁻¹": 85}, "end": {"metals_about_the_emptied_site": "In3Zn"}, "end_over_the_start_eV": {"r²SCAN": 0.23, "HSE06": 0.43, "DD-PBE0": 0.44, "HISS": 0.63}, "barrier_eV": {"r²SCAN": 0.43, "HSE06": 0.48, "DD-PBE0": 0.48, "HSE06, relaxed": 0.5}, "barrier's_range_across_methods": {"eV": 0.08, "percent_of_their_mean": 17}, "zero-point_change_eV": -0.02, "rates": {"100 °C": {"prefactor_THz": 8.0, "log10_of_the_rate_per_second": {"r²SCAN": 7.1, "HSE06": 6.4, "DD-PBE0": 6.4, "HISS": 6.0, "HSE06, relaxed": 6.2}, "range_in_decades": 1.1}, "250 °C": {"prefactor_THz": 7.7, "log10_of_the_rate_per_second": {"r²SCAN": 8.8, "HSE06": 8.2, "DD-PBE0": 8.2, "HISS": 8.0, "HSE06, relaxed": 8.1}, "range_in_decades": 0.8}, "400 °C": {"prefactor_THz": 7.6, "log10_of_the_rate_per_second": {"r²SCAN": 9.7, "HSE06": 9.3, "DD-PBE0": 9.3, "HISS": 9.1, "HSE06, relaxed": 9.2}, "range_in_decades": 0.6}}, "notes": ["At the end, relaxing in HSE06 led to another structure, with a move of 0.8 Å, so that has no value.", "In HSE06, DD-PBE0 and HISS there is little or no barrier back, so the end wouldn't last."]}, {"hop": "the vacancy moves", "saddles_on_the_way": 2, "at_the_highest": "a rearrangement on the way", "film's_change": {"furthest_move": "O by 2.29 Å", "move_over_0.5_Å": "6 O, 1 Zn and 1 In", "bonds_broken": "2 In–O and 3 Zn–O", "bonds_made": "3 In–O and 3 Zn–O"}, "saddle": {"its_unstable_mode_moves_most": "O", "moving_O's_metals": "Zn at 1.84 Å (4 O), Zn at 2.00 Å (4 O), In at 2.02 Å (7 O)", "atoms_within_3.5_Å_of_the_moving_O_xyz": "O 0.00 0.00 0.00; Zn -0.27 -0.56 1.74; Zn 1.30 -1.08 -1.06; In 0.01 1.80 -0.92; O 0.71 0.06 -2.52; Zn -2.61 -0.56 0.28; O -1.81 -2.16 -0.09; O -2.08 0.34 2.10; O 2.06 -2.15 0.35; O 1.01 2.95 0.59; O 1.06 0.10 3.06; O -1.69 1.36 -2.48; O -0.32 -2.38 2.39; O 2.62 1.77 -1.28; O -1.78 2.94 -0.09; In 1.85 1.93 2.17", "imaginary_wavenumber_cm⁻¹": 92}, "end": {"metals_about_the_emptied_site": "In2Zn2"}, "end_over_the_start_eV": {"r²SCAN": -0.42, "HSE06": -0.45, "DD-PBE0": -0.45, "HISS": -0.49, "HSE06, relaxed": -0.47}, "barrier_eV": {"r²SCAN": 0.52, "HSE06": 0.44, "DD-PBE0": 0.44, "HISS": 0.35, "HSE06, relaxed": 0.45}, "barrier's_range_across_methods": {"eV": 0.17, "percent_of_their_mean": 40}, "zero-point_change_eV": 0.02, "rates": {"100 °C": {"prefactor_THz": 1.8, "log10_of_the_rate_per_second": {"r²SCAN": 5.2, "HSE06": 6.3, "DD-PBE0": 6.3, "HISS": 7.6, "HSE06, relaxed": 6.2}, "range_in_decades": 2.4}, "250 °C": {"prefactor_THz": 2.2, "log10_of_the_rate_per_second": {"r²SCAN": 7.3, "HSE06": 8.1, "DD-PBE0": 8.1, "HISS": 9.0, "HSE06, relaxed": 8.0}, "range_in_decades": 1.7}, "400 °C": {"prefactor_THz": 2.4, "log10_of_the_rate_per_second": {"r²SCAN": 8.5, "HSE06": 9.1, "DD-PBE0": 9.1, "HISS": 9.8, "HSE06, relaxed": 9.0}, "range_in_decades": 1.3}}}, {"hop": "the vacancy moves", "saddles_on_the_way": 1, "film's_change": {"furthest_move": "O by 2.24 Å", "move_over_0.5_Å": "4 O", "bonds_broken": "4 In–O and 1 Zn–O", "bonds_made": "2 In–O and 2 Zn–O"}, "saddle": {"its_unstable_mode_moves_most": "O", "moving_O's_metals": "Zn at 1.90 Å (4 O), In at 1.98 Å (5 O)", "atoms_within_3.5_Å_of_the_moving_O_xyz": "O 0.00 0.00 0.00; Zn -1.20 0.04 1.47; In 0.33 -1.40 -1.37; In 2.03 -1.41 1.56; O 2.48 -1.52 -0.69; O -0.38 1.04 2.84; O 2.45 0.64 1.70; In -2.99 -0.14 -0.73; O -2.53 -1.37 1.18; O -2.69 1.38 0.74; O -2.06 -1.70 -1.72; O -0.10 -3.32 -0.63; In -1.79 2.87 -0.41; O 2.71 1.35 -1.69; O -2.42 1.53 -1.99", "imaginary_wavenumber_cm⁻¹": 152}, "end": {"metals_about_the_emptied_site": "In3Zn"}, "end_over_the_start_eV": {"r²SCAN": 0.36, "HSE06": 0.46, "DD-PBE0": 0.46, "HISS": 0.58, "HSE06, relaxed": 0.46}, "barrier_eV": {"r²SCAN": 0.73, "HSE06": 0.81, "DD-PBE0": 0.82, "HISS": 0.94, "HSE06, relaxed": 0.81}, "barrier's_range_across_methods": {"eV": 0.21, "percent_of_their_mean": 26}, "zero-point_change_eV": -0.04, "rates": {"100 °C": {"prefactor_THz": 18.0, "log10_of_the_rate_per_second": {"r²SCAN": 3.4, "HSE06": 2.3, "DD-PBE0": 2.1, "HISS": 0.5, "HSE06, relaxed": 2.3}, "range_in_decades": 2.9}, "250 °C": {"prefactor_THz": 16.0, "log10_of_the_rate_per_second": {"r²SCAN": 6.2, "HSE06": 5.4, "DD-PBE0": 5.3, "HISS": 4.1, "HSE06, relaxed": 5.4}, "range_in_decades": 2.1}, "400 °C": {"prefactor_THz": 15.0, "log10_of_the_rate_per_second": {"r²SCAN": 7.7, "HSE06": 7.1, "DD-PBE0": 7.0, "HISS": 6.1, "HSE06, relaxed": 7.1}, "range_in_decades": 1.6}}}]}, {"charge": "0", "start": {"vacant_O_site_in_the_perfect_film": {"its_metals_(and_how_many_O_each_has)": "In at 2.06 Å (6 O), In at 2.17 Å (6 O), In at 2.32 Å (6 O)", "Bader_charge_e": -1.27, "electron's_potential_energy_over_the_mean_at_O_eV": 0.59}, "trapped_electrons": {"of_the_highest_filled_level": "In with 5 O has 16% (and gains 0.50 e), Zn with 3 O has 14% (and gains 0.35 e), In with 5 O has 4% (and gains 0.10 e)", "closest_of_those_metals": "In–Zn at 2.84 Å, against 3.31 in the perfect film"}}, "search": "12 relaxations at neighbouring places, 9 NEBs and 7 saddles", "ionising": "It can give electrons to the conduction band. In r²SCAN the lowest such way found has its top 0.00 eV over the start. That is only an upper bound, and has no rate, since the band lies well over its true edge at this k-point.", "hops": "None with a converged saddle and its electrons trapped all the way was found within about 3.5 eV, which doesn't show that there is none."}], "note_on_the_runs": "A run of rough relaxations has up to four, with the time of all and the steps of the longest.", "run_times": ["rough r²SCAN relaxations of a search, in our DFT code, 14 runs (167 atoms): 64 to 333 s each on 8 vCPUs (AMD EPYC).", "rough r²SCAN bands, with their saddles and descents, in our DFT code, 116 runs (167 atoms): 76 to 1,919 s each on 8 vCPUs (AMD EPYC, Intel Xeon).", "r²SCAN saddle search and single point, in our DFT code, 3 runs (167 atoms): 255 to 342 s each on 8 vCPUs (AMD EPYC).", "single points in HSE06, DD-PBE0, HISS, with the search for lower states, in our DFT code, 6 runs (167 atoms): 37 to 52 s each on one H200.", "HSE06 saddle search and single point, in our DFT code, 3 runs (167 atoms): 28 to 30 s each on one H200.", "r²SCAN relaxation and single point, in our DFT code, 4 runs (167 atoms): 174 to 314 s each on 8 vCPUs (AMD EPYC).", "HSE06 relaxation and single point, in our DFT code, 3 runs (167 atoms): 20 to 31 s each on one H200.", "the whole cell's rough r²SCAN force constants, by finite differences, in our DFT code, 4 runs (167 atoms): 165 to 195 s each on one H200.", "rough r²SCAN relaxations of a search, in our DFT code, 3 runs (167 atoms): 476 to 541 s each on 4 vCPUs (AMD EPYC).", "rough r²SCAN bands, with their saddles and descents, in our DFT code, 9 runs (167 atoms): 251 to 4,165 s each on 4 vCPUs (AMD EPYC, Intel Xeon).", "the whole cell's rough r²SCAN force constants, by finite differences, in our DFT code (167 atoms): 183 s on one H100.", "single points in r²SCAN, HSE06, DD-PBE0, HISS, with the search for lower states, in our DFT code, 2 runs (167 atoms): 45 to 64 s each on one H100."]}